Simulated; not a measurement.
{"property": "how strain changes a point defect's energies", "host": "α-quartz", "formula": "SiO2", "defect": "Al on a site of Si paired with Ga on a site of Si", "symbol": "Al_Si–Ga_Si", "method": "Plane-wave PAW DFT, in a supercell of 144 sites with one k-point away from Γ, Gaussian smearing of 0.01 eV and no symmetry, at 0 K and without vibrations, dispersion or spin–orbit coupling. Each charge starts from its own lowest site, structure and spin, which a search of many sites, rebonded shapes and random moves had found in r²SCAN and HSE06, without strain and with an older build. HSE06 relaxed the atoms to 0.005 eV/Å without strain, and to 0.01 at each strain of the series. DD-r²SCAN and r²SCAN each moved the atoms again, without strain. Each method has its own lattice and elastic constants, and its cutoff's middle is 510 eV in HSE06, 570 eV in DD-r²SCAN and 570 eV in r²SCAN. DD-r²SCAN is a dielectric-dependent global hybrid on r²SCAN, whose 41.7% of exact exchange is the inverse of r²SCAN's optical permittivity. G₀W₀ gives only the slope of the host's gap, on r²SCAN's orbitals and lattice and among 4×4×2 k-points, and warned that its gap or screening isn't converged. Each relaxed cell was searched for lower electronic states, with an open shell's net spin held. A strained one starts from the unstrained structure and magnetic order, so another form may come lower under strain. Dipoles come from the stress less the perfect supercell's, averaged over the defect's own symmetry. Charged formation energies have Kumagai and Oba's correction, with r²SCAN's static permittivity and its slope in the strain. Their dipoles take the band edge's own slope, in place of the program's estimated offset.", "known_error": "Against measurements, and as a share of their mean size, HSE06 missed the volumes of 12 dopants in Si, Ge, GaAs and diamond by 20% on average, the pressure shifts of 16 levels in Si, Ge, GaAs and InP by 19%, and the traceless dipoles of 6 defects in Si and diamond by 26%, with every clear sign right. Most of those levels' shifts are largely the band's own. No other host was checked, and so no oxide or nitride.", "definitions": "Strain and stress are positive in tension. The conventional cell's a lies along x and its b in the plane of x and y, and tensors are listed as xx, yy, zz, yz, xz and xy. The elastic dipole is minus the formation energy's slope in the strain, with the atoms' chemical potentials fixed. The relaxation volume is that energy's slope in the pressure, where 1 Å³ is 6.24 meV/GPa. It's the crystal's change of volume at a fixed number of sites. An atom's listed neighbours are only its nearest, and may leave out bonds that are over about a tenth longer. A charged defect's values depend on where its electrons go, and have the Fermi level tied to the valence band's top unless they name the conduction band. Where a strain splits either edge, dipoles and slopes take its mean, while the series takes the highest valence state and the lowest conduction one. Under biaxial strain the crystal is a film on the named plane with a free face, and under uniaxial stress a bar along the named direction with free sides, both by linear elasticity. Slopes are for the printed orientation under each equivalent plane or direction. The series takes at each sign the one that lowers the energy most, as if the defect could turn. Each charge is oriented and turned by itself, so the difference of two charges' printed slopes needn't be a level's. The values hold only for the printed form and its copies under the host's symmetry. Any form on an unlike site or along an unlike bond wasn't strained, though it can lie close in energy and have slopes of the other sign.", "notes": ["In this host relaxation volumes, and the slopes that follow from them, can depend on the supercell's size. In r²SCAN a larger supercell changed 5 of 14 tested states' relaxation volumes in this host by 12 to 26%.", "A charged state's volume from the pressure series' energies is rough in this host. A level that involves a strongly relaxed state can depend on the cell. ", "At the charge -2: In the search this pair lay above its separated parts at every Fermi level, so it isn't bound, and would last only while they can't move.", "By the search it can also take the charge 0 and +1, at which it wasn't strained.", "All the methods share a supercell and k-point that needn't have the host's symmetry. Where an unpaired electron has nearly equal orbitals to choose from, that can pick one or turn the dipole."], "host_crystal": {"space_group": "P3_221", "a_b_c_Å": {"HSE06": [4.982, 4.982, 5.467], "DD-r²SCAN": [4.904, 4.904, 5.392], "r²SCAN": [4.919, 4.919, 5.416]}, "volume_per_atom_Å3": {"HSE06": 13.06, "DD-r²SCAN": 12.48, "r²SCAN": 12.61}, "bulk_modulus_GPa": {"HSE06": 32, "DD-r²SCAN": 36, "r²SCAN": 38}, "elastic_constants_in_HSE06_GPa": {"C11": 87, "C12": -3, "C13": 7, "C14": 20, "C24": -20, "C33": 94, "C44": 55, "C56": 20, "C66": 45}, "band_gap_eV": {"HSE06": 7.7, "DD-r²SCAN": 10.63, "r²SCAN": 6.61}, "gap_under_pressure_meV_per_GPa": {"HSE06": 105.0, "DD-r²SCAN": 129.0, "r²SCAN": 93.1, "G₀W₀": 77.2}, "dipole_to_add_per_unit_charge_for_the_conduction_band_in_HSE06_eV": [3.5, 3.5, 3.0, 0.0, 0.0, 0.0]}, "states": [{"charge": -1, "net_spin_μB": 1, "structure_in_HSE06": {"point_group_within_0.04_Å": "1", "in_words": "One Al has 4 O at 1.70 to 1.83 Å, and lies 0.23 Å from a site of Si, which in the perfect crystal has 4 neighbours at a mean 1.61 Å. One Ga has 4 O at 1.78 to 1.90 Å, and lies on a site of Si, which in the perfect crystal has 4 neighbours at a mean 1.61 Å. The host's other largest moves are O by 0.36 Å and O by 0.34 Å. The largest moments, in μB, are 0.86 on O.", "nearest_atoms_Å": ["Al 1.37 -0.24 0.98", "Ga -1.37 0.17 -0.98", "O 2.85 -0.51 0.18", "O 1.37 1.01 2.15", "O 0.56 -1.65 1.50", "O -1.16 -1.06 -2.25", "O -1.87 1.77 -1.59", "O -2.34 -0.41 0.40", "O 0.39 0.53 -0.36"]}, "Bader_charges_and_volumes_in_HSE06": "Al +2.58 e and 3.5 Å³; Ga +2.06 e and 8.6 Å³; the perfect host's O -1.68 e and 18.2 Å³; the perfect host's Si +3.35 e and 2.7 Å³", "elastic_dipole_eV": {"HSE06": [5.3, 3.1, 2.9, -0.4, -2.8, -1.1], "DD-r²SCAN": [5.9, 3.3, 3.2, -0.4, -2.9, -0.9], "r²SCAN": [5.5, 3.4, 3.0, -0.8, -3.0, -0.8]}, "relaxation_volume_Å3": {"HSE06": 19.1, "DD-r²SCAN": 18.7, "r²SCAN": 16.9}, "relaxation_volume_with_the_Fermi_level_at_the_conduction_band_Å3": {"HSE06": 2.3, "DD-r²SCAN": -1.9, "r²SCAN": 2.0}, "slopes_of_the_formation_energy": {"meV_per_%_of_biaxial_strain": {"(0 0 1)": {"HSE06": -79, "DD-r²SCAN": -87, "r²SCAN": -81}}, "meV_per_%_of_strain_under_uniaxial_stress": {"[1 0 0]": {"HSE06": -51, "DD-r²SCAN": -53, "r²SCAN": -49}, "[1 1 0]": {"HSE06": -31, "DD-r²SCAN": -30, "r²SCAN": -27}, "[0 1 0]": {"HSE06": -32, "DD-r²SCAN": -28, "r²SCAN": -26}}}}, {"charge": -2, "net_spin_μB": 0, "structure_in_HSE06": {"point_group_within_0.1_Å": "1", "in_words": "One Ga has 4 O at 1.76 to 1.83 Å, and lies 0.17 Å from a site of Si, which in the perfect crystal has 4 neighbours at a mean 1.61 Å. One Al has 4 O at 1.70 to 1.75 Å, and lies 0.17 Å from a site of Si, which in the perfect crystal has 4 neighbours at a mean 1.61 Å. The host's other largest moves are O by 0.45 Å, O by 0.41 Å and O by 0.34 Å.", "nearest_atoms_Å": ["Ga 0.44 -1.20 -0.91", "Al -0.49 1.16 0.91", "O -0.62 0.12 -0.43", "O 1.11 1.34 1.57", "O -1.09 2.72 0.37", "O -1.49 0.63 2.24", "O -0.55 -2.62 -1.49", "O 1.54 -1.88 0.38", "O 1.57 -0.67 -2.26"]}, "Bader_charges_and_volumes_in_HSE06": "Ga +2.04 e and 8.6 Å³; Al +2.58 e and 3.4 Å³", "elastic_dipole_eV": {"HSE06": [2.6, 5.1, 1.7, -1.2, -0.4, -1.2], "DD-r²SCAN": [2.9, 5.6, 1.9, -1.1, -0.5, -1.1], "r²SCAN": [3.1, 5.4, 2.1, -1.1, -0.5, -1.0]}, "relaxation_volume_Å3": {"HSE06": 16.2, "DD-r²SCAN": 16.1, "r²SCAN": 15.5}, "relaxation_volume_with_the_Fermi_level_at_the_conduction_band_Å3": {"HSE06": -17.5, "DD-r²SCAN": -25.3, "r²SCAN": -14.4}, "slopes_of_the_formation_energy": {"meV_per_%_of_biaxial_strain": {"(0 0 1)": {"HSE06": -75, "DD-r²SCAN": -82, "r²SCAN": -81}}, "meV_per_%_of_strain_under_uniaxial_stress": {"[1 0 0]": {"HSE06": -27, "DD-r²SCAN": -24, "r²SCAN": -24}, "[1 1 0]": {"HSE06": -31, "DD-r²SCAN": -32, "r²SCAN": -30}, "[0 1 0]": {"HSE06": -49, "DD-r²SCAN": -49, "r²SCAN": -47}}}}], "levels": [{"transition": "(-1/-2)", "above_the_valence_band_eV": {"HSE06": 3.38, "DD-r²SCAN": 5.3, "r²SCAN": 2.52}, "growth_of_its_distance_from_the_valence_band_meV_per_GPa": {"HSE06": -18, "DD-r²SCAN": -17, "r²SCAN": -9}, "growth_of_its_distance_from_the_conduction_band_meV_per_GPa": {"HSE06": 123, "DD-r²SCAN": 146, "r²SCAN": 102}}], "agreement_of_the_methods": "Each of the defect's volumes and slopes has 3 methods. Of the 14 that aren't close to zero, they differ on the sign of 1 (the volume of the charge -1 at the conduction band), and their range is a median 10% of the largest size. They agree on the order of the charges' volumes.", "series_in_HSE06": {"hydrostatic_pressure": {"volume_change_%": [-1.5, 0.0, 1.5], "pressure_GPa": [0.52, 0.0, -0.45], "band_gap_eV": [7.754, 7.702, 7.649], "charge_-1": {"change_in_formation_energy_meV": [58, 0, -58], "mean_distance_from_Al_to_its_4_nearest_O_Å": [1.735, 1.736, 1.736], "mean_distance_from_Ga_to_its_4_nearest_O_Å": [1.812, 1.813, 1.813]}, "charge_-2": {"change_in_formation_energy_meV": [50, 0, -53], "mean_distance_from_Ga_to_its_4_nearest_O_Å": [1.811, 1.811, 1.812], "mean_distance_from_Al_to_its_4_nearest_O_Å": [1.734, 1.734, 1.735]}, "(-1/-2)_above_the_valence_band_eV": [3.376, 3.385, 3.39]}, "biaxial_strain_on_(0 0 1)": {"strain_%": [-2.0, -1.0, 0.0, 1.0, 2.0], "stress_GPa": [-1.82, -0.88, 0.0, 0.78, 1.53], "volume_change_per_unit_strain": 1.85, "band_gap_eV": [7.834, 7.768, 7.702, 7.633, 7.55], "rise_of_the_valence_top_beyond_its_mean_slope_meV": [-1, -1, 0, 4, 21], "charge_-1": {"change_in_formation_energy_meV": [156, 79, 0, -83, -178], "mean_distance_from_Al_to_its_4_nearest_O_Å": [1.733, 1.735, 1.736, 1.737, 1.738], "mean_distance_from_Ga_to_its_4_nearest_O_Å": [1.812, 1.812, 1.813, 1.813, 1.813]}, "charge_-2": {"change_in_formation_energy_meV": [154, 76, 0, -80, -179], "mean_distance_from_Ga_to_its_4_nearest_O_Å": [1.809, 1.81, 1.811, 1.812, 1.813], "mean_distance_from_Al_to_its_4_nearest_O_Å": [1.733, 1.733, 1.734, 1.735, 1.736]}, "(-1/-2)_above_the_valence_band_eV": [3.382, 3.382, 3.385, 3.387, 3.383]}, "uniaxial_stress_along_[1 0 0]_unless_another_is_named": {"strain_%": [-1.0, 0.0, 1.0], "stress_GPa": [-0.8, 0.0, 0.8], "volume_change_per_unit_strain": 0.89, "band_gap_eV": [7.733, 7.702, 7.657], "rise_of_the_valence_top_beyond_its_mean_slope_meV": [0, 0, 13], "charge_-1": {"direction": ["[1 1 0]", null, "[1 0 0]"], "change_in_formation_energy_meV": [31, 0, -67], "mean_distance_from_Al_to_its_4_nearest_O_Å": [1.735, 1.736, 1.737], "mean_distance_from_Ga_to_its_4_nearest_O_Å": [1.812, 1.813, 1.813]}, "charge_-2": {"direction": ["[1 0 0]", null, "[0 1 0]"], "change_in_formation_energy_meV": [26, 0, -77], "mean_distance_from_Ga_to_its_4_nearest_O_Å": [1.811, 1.811, 1.812], "mean_distance_from_Al_to_its_4_nearest_O_Å": [1.734, 1.734, 1.735]}, "(-1/-2)_above_the_valence_band_eV": [3.381, 3.385, 3.374]}}, "run_times": ["HSE06 relaxation and search for lower states of the perfect supercell, in the DFT code (144 atoms): 24 s on one H200.", "HSE06 relaxation and search for lower states, in the DFT code, 2 runs (144 atoms): 30 to 34 s each on one H100.", "HSE06 relaxations and searches for lower states under strain of the perfect supercell, in the DFT code, 2 runs (144 atoms): 36 to 37 s each on one H100.", "HSE06 relaxations and searches for lower states under strain of the perfect supercell, in the DFT code, 3 runs (144 atoms): 38 to 68 s each on one H200.", "HSE06 relaxations and searches for lower states under strain, in the DFT code, 2 runs (144 atoms): 142 to 185 s each on one H100.", "DD-r²SCAN relaxation and search for lower states of the perfect supercell, in the DFT code (144 atoms): 47 s on one H200.", "DD-r²SCAN relaxation and search for lower states, in the DFT code, 2 runs (144 atoms): 39 to 52 s each on one H100.", "r²SCAN relaxation and search for lower states of the perfect supercell, in the DFT code (144 atoms): 97 s on 8 vCPUs (AMD EPYC).", "r²SCAN relaxation and search for lower states, in the DFT code, 2 runs (144 atoms): 162 to 259 s each on 8 vCPUs (AMD EPYC 9755)."]}